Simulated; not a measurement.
{"formula": "Na9GdGe4S12", "space_group": "C2", "property": "orbital make-up of the electronic states", "method": {"name": "r²SCAN, with Löwdin's projections of the states", "program": "our DFT code", "known_error": "In our tests on 61 crystals, our DFT code and VASP agreed within 0.05 eV on a centre and 1 point on a share nine times in ten, but another choice of orbitals often changes a share by 10 to 60% of itself, and typically moves a centre by 0.1 eV, or by 0.3 for an early metal's d and 0.7 for a metal's p."}, "notes": ["Our DFT code projects the states on free atoms' orbitals, made orthogonal by Löwdin's method, and our own script averages over energy, so counts and shares are approximate.", "A shell's centre is the mean energy of the middle 80% of its filled states, over all its element's atoms, and its marks are the means around their 10% and 90% points. Its count includes its share of the bonds, so a formally empty shell has one too.", "r²SCAN puts Gd's filled 4f states about 3 eV too high, and its empty ones too low.", "Energies are from the valence-band top, and states are counted down to −12 eV, or −17 for Gd 5d, Ge 4s, Ge 4p and S 3p. A shell may have gaps between its marks, so its centre is a mean and needn't be a level. Weight in a distant band can pull a mark far out, and the centre too.", "The shares of the highest filled and the lowest empty state are means over any states that are degenerate with them. Those within 0.3 eV can differ, since a flatter band nearby can outweigh that state.", "The rest of the states lies in shells that aren't named, such as most elements' outer s, or in no orbital, as between the atoms. Most metals' empty p shells aren't projected on, so their neighbours' counts and shares take in part of that weight.", "The d shell of Gd is wide enough to take in part of the neighbours' states, so its weight in the filled states can be too high.", "These states are calculated without spin–orbit coupling, which would split Gd 4f.", "The remaining notes are on the crystal's structure and ground state.", "The gap in r²SCAN is typically 20 to 30% too narrow, by our tests.", "r²SCAN can choose the wrong magnetic order, or give one to a crystal that really has none."], "caution": "The crystal's structure or ground state is in some doubt; see the notes after the results.", "values": {"filled_shells": {"Gd 5d": {"electrons_per_atom": 1.7, "centre_eV": null, "lower_mark_eV": null, "upper_mark_eV": -1.2}, "Gd 4f": {"electrons_per_atom": 7.1, "centre_eV": -4.47, "lower_mark_eV": -4.5, "upper_mark_eV": -4.4}, "Ge 4s": {"electrons_per_atom": 1.2, "centre_eV": -9.27, "lower_mark_eV": -13.5, "upper_mark_eV": -4.8}, "Ge 4p": {"electrons_per_atom": 2.3, "centre_eV": null, "lower_mark_eV": null, "upper_mark_eV": -1.7}, "S 3p": {"electrons_per_atom": 4.9, "centre_eV": -1.81, "lower_mark_eV": -4.1, "upper_mark_eV": -0.6}}, "shares_within_0.3_eV_of_the_valence_band_top_percent": {"S 3p": 78, "Ge 4p": 12, "Ge 4s": 4, "Gd 5d": 1, "the rest": 5}, "shares_within_0.3_eV_of_the_conduction_band_bottom_percent": {"Gd 4f": 82, "S 3p": 5, "Gd 5d": 5, "Ge 4s": 4, "Ge 4p": 1, "the rest": 3}, "shares_of_the_highest_filled_state_percent": {"S 3p": 78, "Ge 4p": 13, "Ge 4s": 5, "the rest": 5}, "shares_of_the_lowest_empty_state_percent": {"Gd 4f": 96, "S 3p": 1, "Ge 4p": 1, "the rest": 1}, "other_spins_edge_below_the_valence_band_top_eV": 0.0, "other_spins_edge_above_the_conduction_band_bottom_eV": 0.06, "top_and_bottom_have_opposite_spins": true}, "structure": {"cell": {"a": 13.527, "b": 11.732, "c": 7.614, "beta": 105.58}, "sites": [["Na", "2a", 0, 0, 0], ["Na", "2a", 0, 0.3577, 0], ["Na", "2b", 0, 0.8679, 0.5], ["Na", "4c", 0.2427, 0.1846, 0.2373], ["Na", "4c", 0.2426, 0.0203, 0.747], ["Na", "4c", 0.2437, 0.8331, 0.246], ["Gd", "2b", 0, 0.4992, 0.5], ["Ge", "4c", 0.0268, 0.1753, 0.3627], ["Ge", "4c", 0.0312, 0.6814, 0.8652], ["S", "4c", 0.1079, 0.6707, 0.3732], ["S", "4c", 0.1119, 0.1818, 0.8681], ["S", "4c", 0.1204, 0.3393, 0.3813], ["S", "4c", 0.1227, 0.5225, 0.8579], ["S", "4c", 0.1241, 0.8352, 0.8713], ["S", "4c", 0.1273, 0.0262, 0.3685]], "relaxed_in": "r²SCAN", "starting_structure": "a guess, made by putting other elements into another crystal's structure, and relaxing or resizing it with learned potentials"}, "ground_state": {"method": "r²SCAN", "program": "our DFT code", "energy_above_hull_meV_per_atom": 0, "magnetic_order": "ferromagnetic", "kind_of_order_is_decided_in_this_method": false}, "notes_on_the_results": {"notes": ["Part of Gd 5d lies far down, among the s bands, which pull its lower mark down to −12.2 eV, and can pull its centre too, which comes out at −3.65 eV, so neither is given as a value.", "Part of Ge 4p lies far down, among the s bands, which pull its lower mark down to −12.0 eV, and can pull its centre too, which comes out at −5.27 eV, so neither is given as a value.", "The remaining notes are on the crystal's structure and ground state.", "The magnetic order is undecided, since the lowest states are too close to rank with confidence. The spins lie 7.6 Å or more apart and hardly couple, so they would be paramagnetic at all but the lowest temperatures."]}, "run_times": {"this_property": ["Our DFT code, r²SCAN single point with density of states (26 atoms, 36 k-points, 392-point k-mesh for the density of states, spin-polarised): 6.9 min on 16 vCPUs (Intel Xeon)."]}}